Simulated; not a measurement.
{"material": "I-42d CuPN₂(100) on P-3m1 GeSb₄Te₇(0001)", "family": "junctions of semiconductors and insulators", "design": {"substrate": "GeSb4Te7", "film": "CuPN2", "fit": 1}, "method": "Our DFT code. r²SCAN+rVV10 with PAW at 480 eV and a dipole correction, on two stoichiometric slabs that meet at one interface, in vacuum. A metal's slab is about 12 Å thick, and another's about 18 to 22 Å, or less in the densest crystals. The learned potential PET-MAD, with D3, thins the strained film, relaxes each slab's far face, and searches the placings of a few stored endings. It moves a magnetic metal, and some other magnets, only as a whole, and those thin as a usual metal does. For up to three pairs of endings, DFT then relaxes up to 6 Å on each side of the interface, with the rest of the film rigid, and the same atoms of each slab alone. The values are those of the pair with the highest work of separation less the cost of its two cuts, which is the potential's less what the bare slabs gain in DFT. Band edges are the unstrained bulk crystals' in HSE06, plus spin–orbit shifts from r²SCAN in VASP where an element is as heavy as Cu (in a magnet, only with Se, Br, Te or I). They are lined up by the atoms' potentials in each slab's middle, and followed to the interface along any field there. Where a metal's carriers enter r²SCAN's own bands, they are read just behind the relaxed atoms. The crystals were relaxed once beforehand in VASP's r²SCAN+rVV10, and PET-MAD ranked their faces.", "check_against_measurements": {"summary": "The valence offsets were compared with published measurements on 103 pairs, whatever face was measured, and the conduction offsets on 40, many of them derived from measured gaps. They were 0.91 and 0.93 eV off (root mean square). Half of the valence offsets were within 0.38 eV, but 19 missed by over 1 eV, and the worst by 3.9 eV. Sorted afterwards, those with a face that is said to be made neutral by a partly filled plane, or with a warning of a field, did no better than predicting no change, and those with a gap of over 6 eV were about 1.2 eV off. The work and the dipole are unchecked. About a fifth of the library was added after this comparison: most of its magnets, ordered alloys and semimetals, every crystal of over 24 atoms, and those with Pr, Nd or a noble gas.", "properties": {"valence offset": {"bar": "missed, with a mean error in a change of 0.92 eV, against a bar of 0.35 and 1.76 for predicting no change", "least_change_taken_as_resolved": "0.95 eV"}, "conduction offset": {"bar": "missed, with a mean error in a change of 0.70 eV, against a bar of 0.35 and 1.42 for predicting no change", "least_change_taken_as_resolved": "0.95 eV"}}}, "known_limit": "Our DFT code often warns that a k-mesh, which is shifted off Γ, lacks the crystal's symmetry. For 107 bulk crystals with that warning, the HSE06 gaps were within 0.1 eV of VASP's. Its effect on the slabs is untested.", "no_result": "The band edges of bulk GeSb₄Te₇ couldn't be calculated, so no DFT was run on the interface. The electrons did not reach self-consistency.", "run_times": ["structure search with the learned potential PET-MAD and D3 (88 atoms): 234 s on 16 vCPUs (AMD EPYC).", "r²SCAN+rVV10 potentials and edges of a bulk crystal in our DFT code, 2 runs (8 to 12 atoms): 6 to 17 s each on 16 vCPUs (AMD EPYC).", "HSE06 band edges of a bulk crystal in our DFT code, 2 runs (8 to 12 atoms): 8 to 36 s each on 16 vCPUs (AMD EPYC)."]}